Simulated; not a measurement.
{"material": "P4/mmm BaNb₄O₆(100) on Pna2₁ BiInO₃(110)", "family": "metals on semiconductors and insulators", "design": {"substrate": "BiInO3", "film": "BaNb4O6", "fit": 1}, "method": "One abrupt interface between two stoichiometric slabs in vacuum, at 0 K, with the film strained to the substrate. Indices are on the axes of each space group's standard setting. Each crystal was relaxed beforehand in r²SCAN+rVV10 in VASP. The learned potential PET-MAD ranked its faces and endings, and with D3 chose the arrangement, and but for magnetic metals and some other magnets set the film's thinning and inner displacements and each slab's far face, which DFT holds as they are. r²SCAN+rVV10 in our DFT code (PAW, 480 eV, dipole correction) relaxed up to 6 Å on each side of the interface, and the same atoms of each slab alone, for up to three pairs of endings. The values are those of the pair with the highest work of separation less the cost of its two cuts, which is the potential's less what the bare slabs gain in DFT. Band edges are those of the unstrained bulk crystals in HSE06, plus any spin–orbit shift, lined up by the atoms' potentials in each slab's middle, and followed to the interface along any field there. The spin–orbit shifts of BiInO₃ are HSE06's own, on that build. They're how far the whole zone's edges move, against the mean potential, when the coupling is turned on.", "check_against_measurements": {"summary": "The barriers were compared with published measurements on 249 pairs, whatever face was measured and with a pair's two barriers related by its measured gap, and were 0.45 eV off for electrons and 0.53 for holes (root mean square), with the largest misses on wide gaps. Their differences between two substrates under one metal beat predicting none, though for electrons only narrowly without the gaps of over 5 eV, but those between two metals on one substrate didn't: they were 0.44 eV off against 0.38, though 70% of those measured at 0.2 eV or more had the right sign. The works were compared with those of 62 pairs, mostly from liquid drops on ceramics or glass and then raised by 28% (the median by which the solid metals' calculated surface energies exceed their liquids' measured surface tensions), and were 0.76 J/m² too high on average, most of all on nitrides, SiC and diamond, and their differences were worse than predicting none (1.04 against 0.54 J/m²). The dipole is unchecked. Where two metals' barriers were calculated to differ by 0.65 eV or more, the measured difference was typically a third of that, so a ranking of metals is the calculation's, and may not hold in real contacts. The 25 electron barriers that were calculated at 0.6 eV or less, with 1.5 eV or more for holes, were 0.5 eV too low on average. About a fifth of the library was added after this comparison: most of its magnets, ordered alloys and semimetals, every crystal of over 24 atoms, and those with Pr, Nd or a noble gas. Eleven electron barriers with those metals, seven of them Cr's, were then 0.77 eV off, or 0.43 without Cr on BN, which was 2.2 eV too low. Three more were stopped unfinished.", "properties": {"electron barrier": {"bar": "missed, with an error in a change of substrate of 0.63 eV, against a bar of 0.40 and 1.31 for predicting no change", "least_change_taken_as_resolved": "0.65 eV"}, "hole barrier": {"bar": "missed, with an error in a change of substrate of 0.80 eV, against a bar of 0.40 and 1.71 for predicting no change", "least_change_taken_as_resolved": "0.8 eV"}}, "failed": {"a barrier's change between two metals on one substrate": "an error of 0.44 eV, against a bar of 0.40 and 0.38 for predicting no change", "work of separation": "an error in a change of 1.04 J/m², against a bar of 0.45 and 0.54 for predicting no change"}}, "known_limit": "Against measurements of liquid metals on crystals with a gap, this method's works of separation did worse than predicting no change. They are those of ideal, clean faces, and can be many times the measured ones, above all on diamond, SiC and nitrides.", "warnings": ["Nothing tests how far the two crystals would react in time, or whether this interface could be grown. Other faces, endings or oxygen contents can give very different values."], "caution": "Some of these results are doubtful; see the notes after them.", "substrate": {"formula": "BiInO3", "space_group": "Pna2_1", "lattice_lengths_A": [5.972, 5.618, 8.322], "face": "(110)", "cells_in_the_ending": 1, "outer_planes_before_relaxing": "Bi₂O₂, O₂ at 1.4 Å, O₂ at 1.7 Å, In₄O at 2.1 Å (the cut goes through a plane of Bi₄O₄, and leaves it partly filled, with Bi₂O₂)", "on_the_relaxed_bare_face": "each element's outermost atom lies at a depth of 0.0 Å for O, 0.3 Å for Bi and 1.9 Å for In", "hse06_gap_eV": 3.68, "r2scan_rvv10_gap_without_spin_orbit_coupling_eV": 3.42, "spin_orbit_coupling_included": true, "bare_ionisation_energy_eV": 6.24, "bare_electron_affinity_eV": 2.57}, "film": {"formula": "BaNb4O6", "space_group": "P4/mmm", "lattice_lengths_A": [4.181, 4.181, 8.195], "face": "(100)", "cells_in_the_ending": 1, "outer_planes_before_relaxing": "Nb₃O₃, BaNbO₃ at 2.1 Å", "on_the_relaxed_bare_face": "each element's outermost atom lies at a depth of 0.0 Å for O, 0.3 Å for Nb and 2.3 Å for Ba", "note": "The lattice lengths are the unstrained crystal's, and the bare levels the strained film's.", "bare_work_function_eV": 3.3}, "fit": "2 cells of BaNb₄O₆(100) on 1 of BiInO₃(110), with [001] along [1-10], in 68.2 Å² and 166 atoms; the film is strained by +0.1% and −0.5% in the plane and +0.2% along its normal", "values": {"electron_barrier_eV": 1.31, "hole_barrier_eV": 2.37, "work_of_separation_J_per_m2": 2.37, "shortest_distance_across_A": 1.82, "interface_dipole_eV": -0.57}, "standard_errors": {}, "definitions": {"electron_barrier_eV": "The substrate's conduction edge less the Fermi level.", "hole_barrier_eV": "The Fermi level less the substrate's valence edge.", "work_of_separation_J_per_m2": "The energy to part the interface into two relaxed slabs, with the film still strained.", "shortest_distance_across_A": "The shortest distance between an atom of the substrate and one of the film.", "interface_dipole_eV": "How far joining raises the film's levels against the substrate's, from where a common vacuum level puts them."}, "search": ["the learned potential PET-MAD, with D3's dispersion, relaxed 96 placings of 6 pairs of endings, and has a work of separation of 2.27 J/m² for this one", "BiInO₃ ends, before relaxing and in one cell of its face, in Bi₂O₂, O₂ at 1.4 Å, O₂ at 1.7 Å, In₄O at 2.1 Å (the cut goes through a plane of Bi₄O₄, and leaves it partly filled, with Bi₂O₂)", "BaNb₄O₆ ends, before relaxing and in one cell of its face, in Nb₃O₃, BaNbO₃ at 2.1 Å"], "other_endings": ["in the same DFT with BiInO₃ ending in BiO₂, Bi at 0.5 Å, O₂ at 1.6 Å, O₂ at 1.9 Å (the cut goes through a plane of Bi₂O₄, and leaves it partly filled, with BiO₂), which ranks 0.10 J/m² behind: electron barrier 1.86 eV, hole barrier 1.82 eV, dipole −1.02 eV and work of separation 2.17 J/m², with a bare ionisation energy of 6.15 eV for BiInO₃ and Nb–O nearest across (its joined cell's furthest atom, of Bi, moved 2.03 Å; less sure, for a rearranged joined cell and the start of a reaction or of mixing)", "in the same DFT with BiInO₃ ending in another arrangement of the same planes, which ranks 0.69 J/m² behind: electron barrier 1.21 eV, hole barrier 2.46 eV, dipole −0.17 eV and work of separation 1.56 J/m², with a bare ionisation energy of 5.93 eV for BiInO₃ and Nb–O nearest across (its joined cell's furthest atom, of O, moved 0.88 Å)"], "bonding": "shortest distance across 1.82 Å (Nb–O, the film's atom first); contacts within 1.17 times their covalent radii and 0.7 Å of both atoms' shortest: Nb–O 10.3 per nm² at 1.82–2.36 Å, Nb–Bi 1.5 per nm² at 3.00 Å, Nb–In 1.5 per nm² at 3.19 Å", "structure": {"cell_A": [[8.199, 0.0, 0.0], [0.0, 8.322, 0.0], [0.0, 0.0, 46.08]], "symbols": "O O Bi Bi O O O O In In In In O O O O Bi Bi O O O O Bi Bi O O O O In In In In O O O O Bi Bi O O O O Bi Bi O O O O In In In In O O O O Bi Bi O O O O Bi Bi O O O O In In In In O O O O Bi Bi O O O O Bi Bi O O O O In In In In O O O O Bi Bi O O Ba Nb O O O Nb Nb Nb O O O Ba Nb O O O Nb Nb Nb O O O Ba Nb O O O Nb Nb Nb O O O Ba Nb O O O Nb Nb Nb O O O Ba Nb O O O Nb Nb Nb O O O Ba Nb O O O Nb Nb Nb O O O", "substrate_atoms": 100, "positions_from_the_learned_potential_A": [[2.92, 5.25, 6.62], [8.0, 5.93, 6.55], [0.98, 4.32, 6.84], [4.97, 4.27, 6.86], [5.21, 6.03, 7.93], [6.96, 3.77, 7.93], [5.2, 1.1, 8.3], [2.43, 8.14, 8.39], [3.12, 6.22, 8.47], [7.14, 1.85, 8.67], [7.25, 6.09, 8.5], [3.21, 1.72, 8.65], [3.89, 3.71, 8.65], [1.15, 5.23, 8.86], [7.47, 8.07, 9.22], [1.05, 1.97, 9.22], [1.21, 0.0, 10.32], [5.32, 8.3, 10.36], [6.74, 5.41, 10.54], [6.38, 1.95, 10.67], [3.67, 6.05, 10.56], [3.42, 1.2, 10.72], [4.83, 4.21, 10.79], [0.74, 4.13, 10.89], [0.91, 6.07, 11.93], [2.69, 3.87, 11.99], [0.85, 1.2, 12.26], [6.38, 8.03, 12.39], [7.02, 6.02, 12.67], [2.92, 1.86, 12.67], [2.93, 6.02, 12.67], [7.02, 1.86, 12.67], [7.67, 3.87, 12.95], [4.99, 5.37, 13.08], [3.16, 8.03, 13.33], [4.95, 1.94, 13.39], [5.1, 8.31, 14.47], [1.01, 8.31, 14.48], [2.39, 5.37, 14.67], [2.08, 1.94, 14.7], [7.62, 6.1, 14.73], [7.3, 1.2, 14.76], [0.49, 4.15, 14.95], [4.6, 4.15, 14.96], [4.75, 6.1, 16.04], [6.54, 3.87, 16.1], [4.7, 1.2, 16.36], [2.03, 8.03, 16.48], [2.67, 6.02, 16.76], [6.77, 1.86, 16.76], [6.78, 6.02, 16.76], [2.67, 1.86, 16.76], [3.32, 3.87, 17.04], [0.64, 5.37, 17.17], [7.01, 8.03, 17.42], [0.6, 1.94, 17.48], [0.75, 8.31, 18.56], [4.86, 8.31, 18.57], [6.24, 5.37, 18.76], [5.93, 1.94, 18.79], [3.27, 6.1, 18.83], [2.95, 1.2, 18.85], [4.34, 4.15, 19.04], [0.25, 4.15, 19.05], [0.4, 6.1, 20.13], [2.19, 3.87, 20.2], [0.35, 1.2, 20.45], [5.88, 8.03, 20.58], [6.52, 6.02, 20.85], [2.42, 1.86, 20.85], [2.43, 6.02, 20.86], [6.52, 1.86, 20.86], [7.17, 3.87, 21.13], [4.49, 5.37, 21.26], [2.73, 8.04, 21.48], [4.47, 1.91, 21.56], [4.6, 0.04, 22.57], [0.49, 0.04, 22.72], [2.03, 5.45, 22.83], [1.71, 1.86, 22.87], [7.2, 5.99, 22.99], [6.91, 1.31, 22.95], [0.15, 4.04, 23.02], [3.75, 4.34, 23.36], [4.34, 5.83, 24.83], [6.91, 3.77, 24.77], [4.36, 1.47, 24.41], [0.88, 0.38, 24.89], [1.25, 4.27, 26.71], [6.31, 1.75, 25.01], [6.39, 5.85, 24.95], [2.45, 1.7, 25.02], [2.17, 3.74, 24.88], [6.83, 5.77, 27.04], [6.6, 7.91, 25.38], [7.11, 1.67, 27.0], [0.0, 8.12, 26.75], [3.45, 6.92, 26.56], [4.51, 1.74, 28.03], [1.9, 1.92, 27.08], [0.35, 7.94, 39.36], [4.45, 5.85, 39.4], [4.44, 7.94, 39.53], [6.54, 5.86, 39.46], [2.35, 5.86, 39.46], [4.44, 7.94, 37.48], [6.44, 5.85, 37.44], [2.45, 5.85, 37.44], [0.35, 5.85, 37.49], [6.55, 7.94, 37.36], [2.33, 7.94, 37.36], [0.35, 7.94, 35.29], [4.44, 5.85, 35.26], [4.44, 7.94, 35.3], [6.56, 5.86, 35.29], [2.33, 5.85, 35.3], [4.45, 7.93, 33.22], [6.47, 5.86, 33.2], [2.41, 5.86, 33.2], [0.34, 5.86, 33.24], [6.56, 7.94, 33.2], [2.33, 7.94, 33.22], [0.34, 7.92, 31.09], [4.45, 5.86, 31.02], [4.44, 7.93, 31.08], [6.51, 5.86, 31.11], [2.35, 5.9, 31.12], [4.47, 8.11, 29.03], [6.54, 5.84, 28.87], [2.38, 5.79, 29.01], [0.31, 5.87, 29.31], [6.55, 7.95, 28.93], [2.34, 7.94, 28.94], [0.35, 3.78, 39.36], [4.45, 1.69, 39.4], [4.44, 3.77, 39.53], [6.54, 1.7, 39.46], [2.35, 1.7, 39.46], [4.44, 3.78, 37.48], [6.44, 1.69, 37.44], [2.45, 1.69, 37.44], [0.35, 1.69, 37.49], [6.55, 3.78, 37.36], [2.33, 3.77, 37.36], [0.35, 3.78, 35.29], [4.44, 1.69, 35.26], [4.44, 3.78, 35.3], [6.56, 1.7, 35.29], [2.33, 1.69, 35.3], [4.44, 3.77, 33.22], [6.48, 1.7, 33.21], [2.4, 1.69, 33.21], [0.35, 1.7, 33.24], [6.56, 3.78, 33.21], [2.33, 3.78, 33.2], [0.33, 3.78, 31.1], [4.44, 1.69, 31.14], [4.45, 3.77, 31.08], [6.53, 1.7, 31.12], [2.37, 1.66, 31.15], [4.43, 3.6, 29.09], [6.55, 1.74, 28.95], [2.32, 1.7, 28.93], [0.35, 1.67, 29.35], [6.51, 3.77, 29.01], [2.35, 3.73, 29.17]], "relaxed_positions_A": [[2.92, 5.25, 6.62], [8.0, 5.93, 6.55], [0.98, 4.32, 6.84], [4.97, 4.27, 6.86], [5.21, 6.03, 7.93], [6.96, 3.77, 7.93], [5.2, 1.1, 8.3], [2.43, 8.14, 8.39], [3.12, 6.22, 8.47], [7.14, 1.85, 8.67], [7.25, 6.09, 8.5], [3.21, 1.72, 8.65], [3.89, 3.71, 8.65], [1.15, 5.23, 8.86], [7.47, 8.07, 9.22], [1.05, 1.97, 9.22], [1.21, 0.0, 10.32], [5.32, 8.3, 10.36], [6.74, 5.41, 10.54], [6.38, 1.95, 10.67], [3.67, 6.05, 10.56], [3.42, 1.2, 10.72], [4.83, 4.21, 10.79], [0.74, 4.13, 10.89], [0.91, 6.07, 11.93], [2.69, 3.87, 11.99], [0.85, 1.2, 12.26], [6.38, 8.03, 12.39], [7.02, 6.02, 12.67], [2.92, 1.86, 12.67], [2.93, 6.02, 12.67], [7.02, 1.86, 12.67], [7.67, 3.87, 12.95], [4.99, 5.37, 13.08], [3.16, 8.03, 13.33], [4.95, 1.94, 13.39], [5.1, 8.31, 14.47], [1.01, 8.31, 14.48], [2.39, 5.37, 14.67], [2.08, 1.94, 14.7], [7.62, 6.1, 14.73], [7.3, 1.2, 14.76], [0.49, 4.15, 14.95], [4.6, 4.15, 14.96], [4.75, 6.1, 16.04], [6.54, 3.87, 16.1], [4.7, 1.2, 16.36], [2.03, 8.03, 16.48], [2.67, 6.02, 16.76], [6.77, 1.86, 16.76], [6.78, 6.02, 16.76], [2.67, 1.86, 16.76], [3.32, 3.87, 17.04], [0.64, 5.37, 17.17], [7.01, 8.03, 17.42], [0.6, 1.94, 17.48], [0.75, 8.31, 18.56], [4.86, 8.31, 18.57], [6.24, 5.37, 18.76], [5.93, 1.94, 18.79], [3.27, 6.1, 18.83], [2.95, 1.2, 18.85], [4.34, 4.15, 19.04], [0.25, 4.15, 19.05], [0.4, 6.1, 20.13], [2.19, 3.87, 20.2], [0.35, 1.2, 20.45], [5.88, 8.03, 20.58], [6.52, 6.02, 20.85], [2.42, 1.86, 20.85], [2.43, 6.02, 20.86], [6.52, 1.86, 20.86], [7.17, 3.87, 21.13], [4.49, 5.37, 21.26], [2.73, 8.03, 21.46], [4.47, 1.9, 21.51], [4.57, 0.06, 22.57], [0.51, 0.13, 22.82], [1.99, 5.42, 22.83], [1.81, 1.84, 22.9], [7.18, 5.93, 23.01], [6.92, 1.34, 22.91], [0.16, 4.06, 23.01], [3.69, 4.32, 23.43], [4.29, 5.89, 24.78], [7.12, 3.81, 24.96], [4.42, 1.58, 24.39], [0.57, 0.86, 24.94], [0.83, 4.12, 26.6], [6.4, 1.76, 24.98], [6.35, 5.84, 24.98], [2.52, 1.67, 25.14], [2.23, 3.72, 24.98], [6.45, 5.73, 27.11], [6.6, 7.88, 25.36], [6.93, 1.66, 27.06], [-0.04, 8.21, 26.76], [3.22, 6.98, 26.42], [4.33, 1.81, 28.01], [1.7, 1.84, 27.14], [0.21, 7.92, 39.35], [4.3, 5.83, 39.39], [4.3, 7.91, 39.53], [6.39, 5.84, 39.45], [2.21, 5.83, 39.45], [4.3, 7.92, 37.47], [6.3, 5.83, 37.43], [2.3, 5.83, 37.44], [0.2, 5.83, 37.48], [6.41, 7.91, 37.36], [2.19, 7.91, 37.36], [0.21, 7.91, 35.28], [4.3, 5.83, 35.25], [4.3, 7.91, 35.29], [6.41, 5.84, 35.29], [2.19, 5.83, 35.29], [4.3, 7.91, 33.22], [6.31, 5.84, 33.2], [2.29, 5.83, 33.2], [0.2, 5.83, 33.23], [6.41, 7.91, 33.18], [2.19, 7.91, 33.18], [0.2, 7.9, 31.15], [4.29, 5.86, 31.01], [4.3, 7.92, 31.07], [6.37, 5.84, 31.13], [2.21, 5.86, 31.08], [4.33, 8.08, 29.02], [6.4, 5.82, 28.93], [2.17, 5.78, 28.97], [0.18, 5.88, 29.3], [6.39, 7.94, 28.95], [2.23, 7.91, 28.93], [0.21, 3.75, 39.35], [4.3, 1.67, 39.39], [4.3, 3.75, 39.53], [6.39, 1.68, 39.45], [2.21, 1.67, 39.45], [4.3, 3.76, 37.47], [6.3, 1.67, 37.43], [2.3, 1.67, 37.44], [0.2, 1.67, 37.48], [6.41, 3.75, 37.36], [2.19, 3.75, 37.36], [0.21, 3.75, 35.28], [4.3, 1.67, 35.25], [4.3, 3.75, 35.29], [6.41, 1.68, 35.29], [2.19, 1.67, 35.29], [4.3, 3.76, 33.22], [6.31, 1.67, 33.23], [2.28, 1.67, 33.23], [0.2, 1.68, 33.26], [6.41, 3.76, 33.17], [2.19, 3.76, 33.17], [0.2, 3.75, 31.15], [4.31, 1.67, 31.06], [4.3, 3.77, 31.09], [6.37, 1.66, 31.14], [2.24, 1.64, 31.17], [4.3, 3.57, 29.08], [6.41, 1.71, 28.99], [2.18, 1.68, 28.98], [0.2, 1.63, 29.41], [6.38, 3.74, 29.07], [2.23, 3.72, 29.12]], "largest_force_eV_per_A": 0.11}, "notes_on_the_results": {"warnings": ["BiInO₃'s bare levels, and so the dipole, are those of its partly filled plane, and may be far from a real surface's. So may the line-up, where the crystals hardly bond.", "The joined cell has rearranged, moving an atom of In in BiInO₃ by 2.8 Å, and another search could end elsewhere.", "The crystals have begun to react or mix, and the values include that. These atoms have lost at least half of their shortest bonds to their own crystal, and are bonded to the other: 1 O of BiInO₃ (from In to Nb), 1 Bi of BiInO₃ (from O to Nb) and 1 O of BiInO₃ (from Bi to Nb).", "The comparison with measurements had no search of the whole zone, and took every spin–orbit shift from r²SCAN, so it doesn't test how the edges of BiInO₃ are found here."]}, "run_times": ["structure search with the learned potential PET-MAD and D3 (166 atoms): 834 s on 16 vCPUs (AMD EPYC).", "r²SCAN+rVV10 potentials and edges of a bulk crystal in our DFT code (20 atoms): 10 s on 16 vCPUs (AMD EPYC).", "HSE06 band edges of a bulk crystal in our DFT code (20 atoms): 13 s on 60 vCPUs (AMD EPYC).", "r²SCAN+rVV10 relaxation of a slab in our DFT code, 7 runs (66 to 166 atoms): 73 to 986 s each on 16 vCPUs (AMD EPYC).", "r²SCAN+rVV10 single point of a slab in our DFT code, 7 runs (66 to 166 atoms): 56 to 420 s each on 16 vCPUs (AMD EPYC).", "HSE06 band edges of BiInO₃, at listed points and over the zone, in our DFT code (20 atoms): 39 s on 16 vCPUs (Intel Xeon).", "HSE06 band edges of BiInO₃ over the zone, without and with spin–orbit coupling, each started from r²SCAN, in our DFT code (20 atoms): 426 s on 16 vCPUs (Intel Xeon)."]}